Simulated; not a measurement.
{"material": "P6/mmm YSi₂(10-10) on I4mm BaSrTi₂O₆(110) [perovskite (100)]", "family": "metals on semiconductors and insulators", "design": {"substrate": "BaSrTi2O6", "film": "YSi2 P6/mmm", "fit": 1}, "method": "One abrupt interface between two stoichiometric slabs in vacuum, at 0 K, with the film strained to the substrate. Indices are on the axes of each space group's standard setting. Each crystal was relaxed beforehand in r²SCAN+rVV10 in VASP. The learned potential PET-MAD ranked its faces and endings, and with D3 chose the arrangement, and but for magnetic metals and some other magnets set the film's thinning and inner displacements and each slab's far face, which DFT holds as they are. r²SCAN+rVV10 in our DFT code (PAW, 480 eV, dipole correction) relaxed up to 6 Å on each side of the interface, and the same atoms of each slab alone, for up to three pairs of endings. The values are those of the pair with the highest work of separation less the cost of its two cuts, which is the potential's less what the bare slabs gain in DFT. Band edges are those of the unstrained bulk crystals in HSE06, plus any spin–orbit shift from r²SCAN in VASP, lined up by the atoms' potentials in each slab's middle, and followed to the interface along any field there.", "check_against_measurements": {"summary": "The barriers were compared with published measurements on 249 pairs, whatever face was measured and with a pair's two barriers related by its measured gap, and were 0.45 eV off for electrons and 0.53 for holes (root mean square), with the largest misses on wide gaps. Their differences between two substrates under one metal beat predicting none, though for electrons only narrowly without the gaps of over 5 eV, but those between two metals on one substrate didn't: they were 0.44 eV off against 0.38, though 70% of those measured at 0.2 eV or more had the right sign. The works were compared with those of 62 pairs, mostly from liquid drops on ceramics or glass and then raised by 28% (the median by which the solid metals' calculated surface energies exceed their liquids' measured surface tensions), and were 0.76 J/m² too high on average, most of all on nitrides, SiC and diamond, and their differences were worse than predicting none (1.04 against 0.54 J/m²). The dipole is unchecked. Where two metals' barriers were calculated to differ by 0.65 eV or more, the measured difference was typically a third of that, so a ranking of metals is the calculation's, and may not hold in real contacts. The 25 electron barriers that were calculated at 0.6 eV or less, with 1.5 eV or more for holes, were 0.5 eV too low on average. About a fifth of the library was added after this comparison: most of its magnets, ordered alloys and semimetals, every crystal of over 24 atoms, and those with Pr, Nd or a noble gas. Eleven electron barriers with those metals, seven of them Cr's, were then 0.77 eV off, or 0.43 without Cr on BN, which was 2.2 eV too low. Three more were stopped unfinished.", "properties": {"electron barrier": {"bar": "missed, with an error in a change of substrate of 0.63 eV, against a bar of 0.40 and 1.31 for predicting no change", "least_change_taken_as_resolved": "0.65 eV"}, "hole barrier": {"bar": "missed, with an error in a change of substrate of 0.80 eV, against a bar of 0.40 and 1.71 for predicting no change", "least_change_taken_as_resolved": "0.8 eV"}}, "failed": {"a barrier's change between two metals on one substrate": "an error of 0.44 eV, against a bar of 0.40 and 0.38 for predicting no change", "work of separation": "an error in a change of 1.04 J/m², against a bar of 0.45 and 0.54 for predicting no change"}}, "known_limit": "Against measurements of liquid metals on crystals with a gap, this method's works of separation did worse than predicting no change. They are those of ideal, clean faces, and can be many times the measured ones, above all on diamond, SiC and nitrides. Our DFT code often warns that a k-mesh, which is shifted off Γ, lacks the crystal's symmetry. For 107 bulk crystals with that warning, the HSE06 gaps were within 0.1 eV of VASP's. Its effect on the slabs is untested.", "warnings": ["BaSrTi₂O₆ is a small ordered cell, which stands for a crystal whose mixed atoms are usually disordered. Its gap and band edges may differ from a random one's by a few tenths of an eV.", "Nothing tests how far the two crystals would react in time, or whether this interface could be grown. Other faces, endings or oxygen contents can give very different values."], "caution": "Some of these results are doubtful; see the notes after them.", "substrate": {"formula": "BaSrTi2O6", "space_group": "I4mm", "lattice_lengths_A": [5.577, 5.577, 7.928], "face": "(110)", "cells_in_the_ending": 1, "outer_planes_before_relaxing": "Ti₂O₄, BaSrO₂ at 2.0 Å", "on_the_relaxed_bare_face": "each element's outermost atom lies at a depth of 0.0 Å for O, 0.1 Å for Ti, 1.8 Å for Sr and 1.9 Å for Ba", "hse06_gap_eV": 3.31, "r2scan_rvv10_gap_without_spin_orbit_coupling_eV": 2.23, "spin_orbit_coupling_included": true, "bare_ionisation_energy_eV": 7.32, "bare_electron_affinity_eV": 4.01}, "film": {"formula": "YSi2", "space_group": "P6/mmm", "lattice_lengths_A": [4.067, 4.067, 3.975], "face": "(10-10)", "cells_in_the_ending": 1, "outer_planes_before_relaxing": "Si, Y at 1.2 Å, Si at 2.3 Å", "on_the_relaxed_bare_face": "each element's outermost atom lies at a depth of 0.0 Å for Si and 1.1 Å for Y", "note": "The lattice lengths are the unstrained crystal's, and the bare levels the strained film's.", "bare_work_function_eV": 4.53}, "fit": "2 cells of YSi₂(10-10) on 1 of BaSrTi₂O₆(110), with [1-21-3] along [1-11], in 31.3 Å² and 74 atoms; the film is strained by −0.8% and −2.5% in the plane and +2.5% along its normal", "values": {"electron_barrier_eV": 0.27, "hole_barrier_eV": 3.04, "work_of_separation_J_per_m2": 1.56, "shortest_distance_across_A": 1.81, "interface_dipole_eV": 0.25}, "standard_errors": {"electron_barrier_eV": 0.2, "hole_barrier_eV": 0.2, "interface_dipole_eV": 0.2}, "definitions": {"electron_barrier_eV": "The substrate's conduction edge less the Fermi level.", "hole_barrier_eV": "The Fermi level less the substrate's valence edge.", "work_of_separation_J_per_m2": "The energy to part the interface into two relaxed slabs, with the film still strained.", "shortest_distance_across_A": "The shortest distance between an atom of the substrate and one of the film.", "interface_dipole_eV": "How far joining raises the film's levels against the substrate's, from where a common vacuum level puts them.", "standard_errors": "Rough allowances for tied endings, a field in a slab, charge in r²SCAN's bands or a semimetal's gap on the k-mesh. They aren't statistical, and leave out the method's own error."}, "search": ["the learned potential PET-MAD, with D3's dispersion, relaxed 32 placings of 2 pairs of endings, and has a work of separation of 1.69 J/m² for this one", "BaSrTi₂O₆ ends, before relaxing and in one cell of its face, in Ti₂O₄, BaSrO₂ at 2.0 Å", "YSi₂ ends, before relaxing and in one cell of its face, in Si, Y at 1.2 Å, Si at 2.3 Å", "BaSrTi₂O₆'s indices are on its ordered cell's axes, and its (110) is the (100) face of its parent perovskite"], "other_endings": ["in the same DFT with BaSrTi₂O₆ ending in BaSrO₂, Ti₂O₄ at 2.0 Å, which ranks 0.54 J/m² behind: electron barrier 0.15 eV, hole barrier 3.16 eV, dipole +3.51 eV and work of separation 1.03 J/m², with a bare ionisation energy of 4.18 eV for BaSrTi₂O₆ and Si–O nearest across (its joined cell's furthest atom, of Si, moved 0.25 Å; less sure, for charge in r²SCAN's own bands)"], "bonding": "shortest distance across 1.81 Å (Si–O, the film's atom first); contacts within 1.17 times their covalent radii and 0.7 Å of both atoms' shortest: Si–O 6.4 per nm² at 1.81 Å, Y–O 6.4 per nm² at 2.49 Å", "structure": {"cell_A": [[5.592, 0.0, 0.0], [-0.029, 5.591, 0.0], [0.0, 0.0, 46.08]], "symbols": "Ba Sr O O O Ti Ti O O O Ba Sr O O O Ti Ti O O O Ba Sr O O O Ti Ti O O O Ba Sr O O O Ti Ti O O O Ba Sr O O O Ti Ti O O O Si Y Si Si Y Si Si Y Si Si Y Si Si Y Si Si Y Si Si Y Si Si Y Si", "substrate_atoms": 50, "positions_from_the_learned_potential_A": [[2.77, 2.82, 6.78], [0.0, 0.01, 7.06], [2.72, 0.03, 6.79], [5.54, 2.87, 6.79], [1.34, 4.23, 8.73], [2.79, 0.01, 8.68], [-0.01, 2.8, 8.68], [4.12, 4.24, 8.71], [1.35, 1.45, 8.71], [4.15, 1.43, 8.7], [5.57, 0.02, 10.74], [2.78, 2.81, 10.74], [5.51, 2.84, 10.71], [2.75, 0.06, 10.71], [4.13, 1.45, 12.67], [-0.01, 2.79, 12.67], [2.77, 5.59, 12.67], [1.33, 1.46, 12.67], [4.11, 4.25, 12.67], [1.32, 4.25, 12.68], [2.76, 2.82, 14.64], [5.58, 0.01, 14.64], [2.74, 0.05, 14.64], [5.53, 2.85, 14.64], [1.32, 4.25, 16.61], [2.77, 5.59, 16.61], [-0.01, 2.79, 16.61], [4.11, 4.25, 16.61], [1.33, 1.46, 16.61], [4.13, 1.45, 16.62], [5.57, 0.02, 18.59], [2.77, 2.8, 18.59], [5.52, 2.84, 18.59], [2.75, 0.06, 18.59], [4.15, 1.45, 20.57], [5.56, 2.79, 20.53], [2.74, 5.58, 20.53], [1.34, 1.47, 20.55], [4.11, 4.25, 20.55], [1.33, 4.26, 20.57], [2.74, 2.82, 22.52], [5.55, 0.02, 22.48], [2.76, 0.05, 22.53], [5.54, 2.85, 22.53], [1.4, 4.22, 24.69], [2.68, 5.58, 24.49], [5.49, 2.79, 24.49], [4.22, 4.32, 24.38], [1.29, 1.38, 24.38], [4.13, 1.5, 24.69], [2.74, 0.04, 39.3], [2.73, 2.83, 38.2], [5.53, 2.83, 37.02], [1.34, 1.43, 35.77], [1.32, 4.22, 34.55], [1.33, 1.43, 33.45], [2.74, 0.03, 32.21], [2.72, 2.82, 31.08], [5.52, 2.82, 29.85], [1.34, 1.43, 28.62], [1.38, 4.21, 27.15], [1.34, 1.43, 26.19], [5.52, 2.83, 39.3], [5.54, 0.04, 38.2], [2.75, 0.04, 37.02], [4.12, 4.22, 35.77], [4.13, 1.43, 34.55], [4.12, 4.22, 33.45], [5.52, 2.83, 32.21], [5.53, 0.03, 31.08], [2.74, 0.03, 29.85], [4.14, 4.25, 28.62], [4.12, 1.48, 27.15], [4.2, 4.31, 26.18]], "relaxed_positions_A": [[2.77, 2.82, 6.78], [0.0, 0.01, 7.06], [2.72, 0.03, 6.79], [5.54, 2.87, 6.79], [1.34, 4.23, 8.73], [2.79, 0.01, 8.68], [-0.01, 2.8, 8.68], [4.12, 4.24, 8.71], [1.35, 1.45, 8.71], [4.15, 1.43, 8.7], [5.57, 0.02, 10.74], [2.78, 2.81, 10.74], [5.51, 2.84, 10.71], [2.75, 0.06, 10.71], [4.13, 1.45, 12.67], [-0.01, 2.79, 12.67], [2.77, 5.59, 12.67], [1.33, 1.46, 12.67], [4.11, 4.25, 12.67], [1.32, 4.25, 12.68], [2.76, 2.82, 14.64], [5.58, 0.01, 14.64], [2.74, 0.05, 14.64], [5.53, 2.85, 14.64], [1.32, 4.25, 16.61], [2.77, 5.59, 16.61], [-0.01, 2.79, 16.61], [4.11, 4.25, 16.61], [1.33, 1.46, 16.61], [4.13, 1.45, 16.62], [5.57, 0.02, 18.59], [2.77, 2.8, 18.59], [5.52, 2.84, 18.59], [2.75, 0.06, 18.59], [4.15, 1.45, 20.57], [5.56, 2.8, 20.54], [2.75, 5.59, 20.54], [1.34, 1.47, 20.55], [4.11, 4.25, 20.55], [1.32, 4.26, 20.57], [2.74, 2.83, 22.52], [5.55, 0.03, 22.48], [2.75, 0.04, 22.53], [5.53, 2.84, 22.53], [1.39, 4.21, 24.66], [2.7, 5.61, 24.48], [5.51, 2.81, 24.48], [4.22, 4.32, 24.36], [1.29, 1.38, 24.36], [4.12, 1.5, 24.66], [2.75, 0.05, 39.33], [2.74, 2.84, 38.23], [5.54, 2.84, 37.05], [1.35, 1.44, 35.8], [1.33, 4.23, 34.58], [1.35, 1.44, 33.47], [2.75, 0.04, 32.23], [2.74, 2.83, 31.1], [5.53, 2.84, 29.84], [1.34, 1.43, 28.63], [1.37, 4.21, 27.15], [1.32, 1.41, 26.17], [5.53, 2.84, 39.33], [5.55, 0.05, 38.23], [2.76, 0.05, 37.05], [4.13, 4.23, 35.8], [4.14, 1.44, 34.58], [4.13, 4.23, 33.47], [5.53, 2.83, 32.23], [5.55, 0.04, 31.1], [2.75, 0.04, 29.84], [4.15, 4.26, 28.63], [4.12, 1.47, 27.15], [4.19, 4.29, 26.17]], "largest_force_eV_per_A": 0.067}, "notes_on_the_results": {"warnings": ["The Fermi level has reached r²SCAN's own conduction band, whose carriers hold it back, so the barriers are less sure. The edges are read just behind the relaxed atoms."]}, "run_times": ["structure search with the learned potential PET-MAD and D3 (74 atoms): 142 s on 16 vCPUs (AMD EPYC).", "r²SCAN+rVV10 potentials and edges of a bulk crystal in our DFT code (10 atoms): 10 s on 16 vCPUs (AMD EPYC).", "HSE06 band edges of a bulk crystal in our DFT code (10 atoms): 11 s on 16 vCPUs (AMD EPYC).", "r²SCAN+rVV10 relaxation of a slab in our DFT code, 5 runs (24 to 74 atoms): 40 to 288 s each on 16 vCPUs (AMD EPYC, Intel Xeon).", "r²SCAN+rVV10 single point of a slab in our DFT code, 5 runs (24 to 74 atoms): 14 to 158 s each on 16 vCPUs (Intel Xeon)."]}